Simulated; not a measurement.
{"formula": "K2Li2TiS4", "space_group": "P4_2/mcm", "property": "band gap", "method": {"name": "HSE06, without phonons or spin–orbit coupling, but for the values that name the coupling", "program": "dft", "known_error": "In our tests on 150 semiconductors to which it gave 1 to 4 eV, HSE06 missed the measured gap by 0.3 eV on average, and was up to about 1 eV too narrow in ionic ones."}, "structure": {"cell": {"a": 5.827, "c": 12.797}, "sites": [["K", "4i", 0.2584, 0.2584, 0], ["Li", "4e", 0, 0.5, 0.25], ["Ti", "2b", 0, 0, 0.25], ["S", "8o", 0.2248, 0.2248, 0.3507]], "relaxed_in": "r²SCAN", "starting_structure": "a guess, made by putting other elements into another crystal's structure, and relaxing or resizing it with learned potentials"}, "values": {"band_gap_eV": 3.25, "gap_type": "direct", "valence_top_at": "X", "conduction_bottom_at": "X", "least_direct_gap_eV": 3.25, "band_gap_with_spin_orbit_eV": 3.25}, "ground_state": {"method": "r²SCAN", "program": "dft", "energy_above_hull_meV_per_atom": 0, "band_gap_eV": 2.52, "magnetic_order": "none"}, "notes_on_the_results": {"notes": ["Spin–orbit coupling doesn't change the gap in r²SCAN on this structure, and so is taken not to change HSE06's."]}, "run_times": {"this_property": ["HSE06 single point with band energies (18 atoms, 32 k-points, bands at 1 k-point): 16 s on 16 vCPUs (AMD EPYC).", "r²SCAN+SOC single point with band energies (18 atoms, 32 k-points, with a search for the band edges over many further k-points): 13 s on 16 vCPUs (AMD EPYC).", "Together these used 7.7 vCPU-minutes.", "Of these, the runs added for a study of the band edges with spin–orbit coupling (methods run: r²SCAN+SOC) used 3.5 vCPU-minutes.", "A calculation may also rest on runs that weren't added for it."]}}